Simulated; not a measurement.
{"formula": "CaMg3Ni2", "space_group": "P6/mmm", "property": "Bader charges", "method": {"name": "r²SCAN, with Bader's analysis of the density", "program": "our DFT code", "known_error": "In our tests on over 100 crystals, our DFT code's and VASP's mean charges of an element differed by 0.01 e in the median, and by about 0.3 e at most, in perchlorates, where our DFT code's match a calculation with all the electrons."}, "notes": ["A Bader charge is not an oxidation state: in a salt it's usually smaller, and in an alloy it also counts how the atoms share the space.", "Our own script averages the atoms' charges, and gives any maximum of the density on a bond between two like atoms of a non-metal or metalloid to those atoms.", "Electrons between the atoms, as in an electride, count as an atom's unless the density has a maximum there."], "values": {"mean_charges_e": {"Ca": 1.34, "Mg": 1.28, "Ni": -2.59}, "mean_basin_volumes_Å3": {"Ca": 15.5, "Mg": 9.0, "Ni": 36.7}}, "structure": {"cell": {"a": 9.652, "c": 4.311}, "sites": [["Ca", "1a", 0, 0, 0], ["Ca", "2d", "1/3", "2/3", 0.5], ["Mg", "3f", 0.5, 0, 0], ["Mg", "6k", 0.2937, 0, 0.5], ["Ni", "6l", 0.1755, 0.351, 0]], "relaxed_in": "r²SCAN", "starting_structure": "a guess, made by putting other elements into another crystal's structure, and relaxing or resizing it with learned potentials"}, "ground_state": {"method": "r²SCAN", "program": "our DFT code", "energy_above_hull_meV_per_atom": 104, "magnetic_order": "none"}, "run_times": {"this_property": ["Our DFT code, r²SCAN single point with Bader charges (18 atoms, 324 k-points): 70 s on 4 vCPUs (Intel Xeon)."]}}